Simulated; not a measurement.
{"formula": "Cm4Se7S", "space_group": "P1", "property": "magnetic ground state among collinear orders", "method": {"name": "r²SCAN", "program": "dft", "known_error": "On compounds of Ce, Yb and the actinides in our tests, it told rightly whether a magnet has a net moment or is an antiferromagnet in 29 of 41, and gave moments to 30 of 43 that have no magnetic order."}, "notes": ["The moments are spins alone, and a site's is that within a sphere whose radius is about 0.4 of its atom's shortest bond.", "A label such as Cm1 counts that element's sites, in the structure's order.", "The values with spin–orbit coupling rest on a further run, with no atom moved and the spins started along c. All the others leave it out.", "Nearly all the compounds of Cm from which the hull is built are copies of like elements' compounds, so a missing competing phase is likelier than usual."], "caution": "Some of these results are doubtful; see the notes after them.", "structure": {"cell": {"a": 4.13, "b": 8.326, "c": 8.355, "alpha": 90.15, "beta": 90.03, "gamma": 89.95}, "sites": [["Cm", "1a", 0, 0, 0], ["Cm", "1a", 0.0499, 0.4997, 0.0101], ["Cm", "1a", 0.4845, 0.7613, 0.5611], ["Cm", "1a", 0.5605, 0.249, 0.5601], ["Se", "1a", 0.0313, 0.5016, 0.6524], ["Se", "1a", 0.0909, 0.2445, 0.2868], ["Se", "1a", 0.4599, 0.0077, 0.2802], ["Se", "1a", 0.5145, 0.753, 0.9146], ["Se", "1a", 0.5306, 0.2513, 0.9145], ["Se", "1a", 0.583, 0.5099, 0.2829], ["Se", "1a", 0.951, 0.7474, 0.2862], ["S", "1a", 0.0114, 0.0008, 0.6511]], "relaxed_in": "r²SCAN", "starting_structure": "a guess, made by putting other elements into another crystal's structure, with its cell estimated from like compounds, by learned potentials and a fit to DFT's volumes"}, "values": {"magnetic_order": "antiferromagnetic", "kind_of_order_is_decided_in_this_method": true, "net_moment_μB_per_formula_unit": 0.0, "site_moments_μB": {"Cm1": [6.76, -6.76], "Cm2": [6.78, -6.78], "Cm3": [6.75, -6.75], "Cm4": [6.75, -6.75]}, "with_spin_orbit": {"sizes_of_spin_moments_μB": {"Cm": 6.6}}, "without_it_on_the_same_k_points": {"sizes_of_spin_moments_μB": {"Cm": 6.76}}, "list_of_orders": [{"order": "the ground state's order (spins opposed in all of the Cm3–Cm4 pairs at 4.07 Å, none of the Cm1–Cm1 pairs at 4.13 Å, all of the Cm1–Cm2 pairs at 4.17 Å, none of the Cm1–Cm4 pairs at 4.60 Å, all of the Cm3–Cm4 pairs at 5.57 Å, all of the Cm2–Cm3 pairs at 5.60 Å and all of the Cm1–Cm4 pairs at 5.61 Å)", "energy_meV_per_magnetic_atom": -6.6}, {"order": "spins opposed in all of the Cm3–Cm4 pairs at 4.07 Å, all of the Cm1–Cm1 pairs at 4.13 Å, half of the Cm1–Cm2 pairs at 4.17 Å, all of the Cm1–Cm4 pairs at 4.60 Å, none of the Cm3–Cm4 pairs at 5.57 Å, all of the Cm2–Cm3 pairs at 5.60 Å and all of the Cm1–Cm4 pairs at 5.61 Å", "energy_meV_per_magnetic_atom": -6.5}, {"order": "spins opposed in all of the Cm3–Cm4 pairs at 4.07 Å, all of the Cm1–Cm1 pairs at 4.13 Å, none of the Cm1–Cm2 pairs at 4.17 Å, all of the Cm1–Cm4 pairs at 4.60 Å, none of the Cm3–Cm4 pairs at 5.57 Å, all of the Cm2–Cm3 pairs at 5.60 Å and all of the Cm1–Cm4 pairs at 5.61 Å", "energy_meV_per_magnetic_atom": -6.4}, {"order": "parallel spins", "energy_meV_per_magnetic_atom": 0}]}, "ground_state": {"method": "r²SCAN", "program": "dft", "energy_above_hull_meV_per_atom": 8}, "notes_on_the_results": {"notes": ["By their coarse meshes of k-points, the list's energies can be several meV off.", "Spins are opposed in all of the Cm3–Cm4 pairs at 4.07 Å and in none of the Cm1–Cm1 pairs at 4.13 Å. The pairs that Se or S bridges at over 140° are Cm–S–Cm at 5.57 Å (150°) and 6.02 Å (152°), all opposed; and Cm–Se–Cm at 5.72 to 6.16 Å (150 to 152°), all opposed.", "This is the lowest state found from 34 collinear starts. The list's distances and energies, per Cm, are from rougher runs with fewer k-points, on the structure relaxed from parallel spins. With the full k-points, and relaxed only where that promised a gain, this state lies 6.6 meV per Cm below parallel spins. Relaxing this order promised next to no gain, so its structure is the one to which the parallel start relaxed. The list leaves out further states, from −6.4 up. In the list, the state at 0 is a metal.", "In r²SCAN, a gap as narrow as this crystal's is often half the real one, or less."]}}